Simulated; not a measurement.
{"property": "energy of slip along a plane", "host": "Ta", "host_structure": "bcc", "slip": "slip by 1/2[1 -1 1] on (1 1 0)", "condition": "+3% of normal strain", "series": ["The slip by 1/2[1 -1 1] on (1 1 0) in bcc Ta, by normal strain"], "definition": "It's the generalised stacking-fault energy: the excess over the perfect crystal, for each unit of area, as the crystal above a plane slips on that below. Its highest value is the unstable fault energy, and isn't a dislocation's Peierls barrier. On the straight path the atoms and the cell relax only along the normal. Its second half mirrors its first. No atom relaxes along the vector, and the plane keeps its smallest cell, so a lower route may exist. The strain lies along the normal, with the plane's lattice held. Every functional's energy is at r²SCAN's constant normal stress, and counts the work done against that, which is most of the strain's effect, so their agreement on it says little.", "method": "r²SCAN, with plane waves and PAW, in a leaning periodic cell of 9 atoms with no vacuum, and one slip plane in its 22 Å. The learned potential PET-MAD mapped 121 shifts, up to 1.0 Å to either side of the straight path, in the unstrained neutral crystal. It found no route over 4% lower, and r²SCAN's top fell by under 2% when it was shaken and freed sideways. The plane waves faded out smoothly about a cutoff of 330 eV, with Gaussian smearing of 0.2 eV, and energies are taken to zero width. It was relaxed on 16×16×2 (generalised) k-points, and its energy is on 30×30×4 (generalised). The DFT code's search for lower electronic states ran on each final structure, and included magnetic ones. PBEsol, RPBE and LDA repeated the highest points as single points on r²SCAN's structures, at 300, 300 and 300 eV. The structures were scaled by 0.993 for PBEsol, 1.010 for RPBE and 0.984 for LDA, which brings the pure host to that functional's own volume. There is no spin–orbit coupling, and no vibration or temperature. Neighbours are listed out to 3.49 Å, or to 1.22 times the nearest one's distance if that is more.", "known_errors": "The energy of slip hasn't been checked against measurements. Cells half as long again moved six curves' tops by 0.3% on average. A search on a wider grid, with about four times the points, found no lower unbroken path for any of 20 curves drawn at random. The effect of strain or of carriers hasn't been checked against measurements.", "geometry_r2SCAN": {"vector_in_the_printed_cells_ang": [0.954, -2.698, 0.0], "its_length_ang": 2.862, "gap_between_the_atomic_planes_ang": 2.407}, "straight_path": {"highest_energy_mJ_per_m2": {"r2SCAN": 652, "PBEsol": 653, "RPBE": 583, "LDA": 657}, "agreement": "The methods agree on the sign. They span 74, or 12% of their mean size.", "its_share_of_the_vector": 0.5, "steepest_slope_r2SCAN_GPa": 7.13, "curve_r2SCAN": {"share_of_the_vector": [0.1, 0.2, 0.3, 0.4, 0.5], "energy_mJ_per_m2": [110, 308, 494, 615, 652], "restoring_stress_GPa": [6.61, 7.13, 5.61, 2.67, 0.0], "expansion_along_the_normal_ang": [0.01, 0.04, 0.09, 0.13, 0.14], "shortest_distance_across_the_plane_ang": ["Ta–Ta 2.86", "Ta–Ta 2.85", "Ta–Ta 2.86", "Ta–Ta 2.89", "Ta–Ta 2.92"]}, "at_the_highest_point_r2SCAN": {"on_the_coarser_mesh_mJ_per_m2": 659, "nearest_inequivalent_atoms": [{"element": "Ta", "height_ang": -3.7, "neighbours_ang": "4 Ta at 2.862, 2 Ta at 2.903, 2 Ta at 2.931, 2 Ta at 3.305, 2 Ta at 3.341, 2 Ta at 3.365", "bader_charge_e": 0.02}, {"element": "Ta", "height_ang": -1.27, "neighbours_ang": "4 Ta at 2.862, 2 Ta at 2.924, 2 Ta at 2.931, 2 Ta at 3.305, 2 Ta at 3.365", "bader_charge_e": -0.03}], "cell_ang": [[2.862, 0.0, 0.0], [-0.954, 2.699, 0.0], [-1.431, 0.0, 21.807]], "atoms_ang": ["Ta 0.954 1.349 1.125", "Ta 0.000 0.000 3.537", "Ta 0.954 1.349 5.924", "Ta 0.000 0.000 8.346", "Ta 1.431 0.000 10.895", "Ta -0.477 1.349 13.317", "Ta 1.431 0.000 15.704", "Ta -0.477 1.349 18.116", "Ta 1.431 0.000 20.524"]}}, "perfect_crystal_r2SCAN": {"space_group": "Im-3m (229)", "unstrained_cell_to_which_the_indices_refer": {"a_ang": 3.305, "b_ang": 3.305, "c_ang": 3.305, "alpha": 90.0, "beta": 90.0, "gamma": 90.0}, "bulk_modulus_at_fixed_shape_and_sites_GPa": 200, "stress_xx_yy_zz_GPa_tension_positive": [4.2, 4.3, 8.1], "atoms": [{"element": "Ta", "neighbours_ang": "4 Ta at 2.862, 4 Ta at 2.920, 2 Ta at 3.305, 4 Ta at 3.355", "bader_charge_e": 0.0}]}, "run_times": ["r²SCAN relaxation of the perfect crystal, in the DFT code (1 atoms): 18 s on 8 vCPUs (AMD EPYC).", "a search of paths of slip on the learned potential PET-MAD (6 atoms): 18 s on 16 vCPUs (AMD EPYC).", "r²SCAN single points of the perfect crystal, in the DFT code (9 atoms): 390 s on 8 vCPUs (Intel Xeon).", "r²SCAN relaxations and single points along a slip, in the DFT code, 2 runs (9 atoms): 486 to 906 s each on 16 vCPUs (AMD EPYC, Intel Xeon).", "PBEsol search for the perfect crystal's volume, in the DFT code (1 atoms): 7 s on 8 vCPUs (AMD EPYC).", "PBEsol single points on r²SCAN's structures, in the DFT code (9 atoms): 94 s on 16 vCPUs (AMD EPYC).", "RPBE search for the perfect crystal's volume, in the DFT code (1 atoms): 6 s on 8 vCPUs (AMD EPYC).", "RPBE single points on r²SCAN's structures, in the DFT code (9 atoms): 289 s on 16 vCPUs (Intel Xeon Platinum 8375C).", "LDA search for the perfect crystal's volume, in the DFT code (1 atoms): 16 s on 8 vCPUs (Intel Xeon).", "LDA single points on r²SCAN's structures, in the DFT code (9 atoms): 134 s on 16 vCPUs (Intel Xeon 6975P-C)."]}